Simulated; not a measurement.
{"series": "On the (111) face of a bixbyite oxide, a metal atom takes 3 Cl and then 1 en", "what_changes": "the compound", "about": "These values are gathered from the members' own records, and the series may have further members that aren't given here. A pair of members is compared in the methods that have both. The methods disagree on it if two put it in opposite orders, each by more than any stated margin, and it's otherwise too close to tell if one is within that margin. Signs are counted likewise. A percentage is null where the mean size is within the margin. Agreement between methods doesn't show that they're right.", "quantities": [{"quantity": "the energy to take up the last ligand, in eV", "methods_and_checks": ["A model of a step in thermal atomic layer etching. Materials and reagents are varied systematically, so this pair needn't be a known or workable etch. Each value is the energy of its equation's right side less the left, so a large positive one is a very unfavourable step. What isn't in square brackets is a gas. Each gas is the one written molecule, though some would condense or form dimers, as those of Al and Ga do strongly. Plane-wave PAW DFT, with no zero-point terms. Learned potentials proposed the structures, r²SCAN+rVV10 converged them, and any other method is a single point on those. RPBE has no dispersion term, so can put a state that dispersion binds, as it does a large adsorbed molecule, far too high. This sort of step hasn't been checked against measurements on surfaces. With two or more ligands on the atom, one search alone can miss a far lower form. "], "members": [{"member": "In₂O₃", "note": "[In with 3 Cl, 3 H] + en → [In with 3 Cl and 1 en, 3 H]. With 3 Cl, 3 of the surface's own O have changed site. That state's energy includes this, on which the methods can differ much. With 3 Cl, a ligand is mainly bonded to a neighbouring In atom. With 3 Cl and 1 en, the In atom has moved 4.9 Å from its site, and is already partly removed. en is ethylenediamine. By a learned potential, the surface with 3 Cl on its In atom and 3 H on its O atoms is metastable by about 1.0 eV. Its own record lists a doubt.", "r²SCAN+rVV10": -1.68, "HSE06-D3(BJ)": -1.81, "rev-vdW-DF2": -1.77, "RPBE": -1.46, "ωB97M-V": -1.62}, {"member": "Y₂O₃", "note": "[Y with 3 Cl, 3 H] + en → [Y with 3 Cl and 1 en, 3 H]. With 3 Cl, 3 of the surface's own O have changed site. That state's energy includes this, on which the methods can differ much. With 3 Cl and 1 en, 1 Cl lies under the surface, and no way there was calculated. So that state's energy isn't that of binding on top. With 3 Cl and 1 en, 2 of the surface's own O have changed site. That state's energy includes this, on which the methods can differ much. en is ethylenediamine. By a learned potential, the surface with 3 Cl and 1 en on its Y atom and 3 H on its O atoms is metastable by about 1.0 eV.", "r²SCAN+rVV10": -0.86, "HSE06-D3(BJ)": -0.8, "rev-vdW-DF2": -0.82, "RPBE": -0.24, "ωB97M-V": -1.03}], "agreement": {"margin": 0.03, "all methods but RPBE": {"on_each_member's_sign": {"agree": 2, "disagree": 0}, "on_each_pair's_order": {"agree": 1, "disagree": 0}}, "all methods": {"on_each_member's_sign": {"agree": 2, "disagree": 0}, "on_each_pair's_order": {"agree": 1, "disagree": 0}}, "HSE06-D3(BJ) against r²SCAN+rVV10": {"on_each_member's_sign": {"agree": 2, "disagree": 0}, "on_each_pair's_order": {"agree": 1, "disagree": 0}, "mean_difference": -0.035, "mean_absolute_difference_as_percent_of_the_mean_size": 7.5, "mean_absolute_difference_in_changes_between_members_as_percent_of_their_mean_size": 23.2}, "rev-vdW-DF2 against r²SCAN+rVV10": {"on_each_member's_sign": {"agree": 2, "disagree": 0}, "on_each_pair's_order": {"agree": 1, "disagree": 0}, "mean_difference": -0.025, "mean_absolute_difference_as_percent_of_the_mean_size": 5.1, "mean_absolute_difference_in_changes_between_members_as_percent_of_their_mean_size": 15.9}, "ωB97M-V against r²SCAN+rVV10": {"on_each_member's_sign": {"agree": 2, "disagree": 0}, "on_each_pair's_order": {"agree": 1, "disagree": 0}, "mean_difference": -0.055, "mean_absolute_difference_as_percent_of_the_mean_size": 9.1, "mean_absolute_difference_in_changes_between_members_as_percent_of_their_mean_size": 28.0}, "RPBE against r²SCAN+rVV10": {"on_each_member's_sign": {"agree": 2, "disagree": 0}, "on_each_pair's_order": {"agree": 1, "disagree": 0}, "mean_difference": 0.42, "mean_absolute_difference_as_percent_of_the_mean_size": 33.1, "mean_absolute_difference_in_changes_between_members_as_percent_of_their_mean_size": 48.8}}}, {"quantity": "the energy for the atom to leave with its ligands, in eV", "methods_and_checks": ["A model of a step in thermal atomic layer etching. Materials and reagents are varied systematically, so this pair needn't be a known or workable etch. Each value is the energy of its equation's right side less the left, so a large positive one is a very unfavourable step. What isn't in square brackets is a gas. Each gas is the one written molecule, though some would condense or form dimers, as those of Al and Ga do strongly. Plane-wave PAW DFT, with no zero-point terms. Learned potentials proposed the structures, r²SCAN+rVV10 converged them, and any other method is a single point on those. RPBE has no dispersion term, so can put a state that dispersion binds, as it does a large adsorbed molecule, far too high. This sort of step hasn't been checked against measurements on surfaces. With two or more ligands on the atom, one search alone can miss a far lower form. "], "members": [{"member": "In₂O₃", "note": "[In with 3 Cl and 1 en, 3 H] → [vacancy, 3 H] + InCl₃(en). With 3 Cl and 1 en, the In atom has moved 4.9 Å from its site, and is already partly removed. By a learned potential, the surface with 3 Cl and 1 en on its In atom and 3 H on its O atoms is metastable by about 0.6 eV. Its own record lists a doubt.", "r²SCAN+rVV10": 3.69, "HSE06-D3(BJ)": 3.75, "rev-vdW-DF2": 3.14, "RPBE": 1.41, "ωB97M-V": 3.7}, {"member": "Y₂O₃", "note": "[Y with 3 Cl and 1 en, 3 H] → [vacancy, 3 H] + YCl₃(en). With 3 Cl and 1 en, 1 Cl lies under the surface, and no way there was calculated. So that state's energy isn't that of binding on top. With 3 Cl and 1 en, 2 of the surface's own O have changed site. That state's energy includes this, on which the methods can differ much. By a learned potential, the surface with 3 Cl and 1 en on its Y atom and 3 H on its O atoms is metastable by about 1.0 eV.", "r²SCAN+rVV10": 6.25, "HSE06-D3(BJ)": 6.35, "rev-vdW-DF2": 5.6, "RPBE": 3.34, "ωB97M-V": 6.66}], "agreement": {"margin": 0.03, "all methods but RPBE": {"on_each_member's_sign": {"agree": 2, "disagree": 0}, "on_each_pair's_order": {"agree": 1, "disagree": 0}}, "all methods": {"on_each_member's_sign": {"agree": 2, "disagree": 0}, "on_each_pair's_order": {"agree": 1, "disagree": 0}}, "HSE06-D3(BJ) against r²SCAN+rVV10": {"on_each_member's_sign": {"agree": 2, "disagree": 0}, "on_each_pair's_order": {"agree": 1, "disagree": 0}, "mean_difference": 0.08, "mean_absolute_difference_as_percent_of_the_mean_size": 1.6, "mean_absolute_difference_in_changes_between_members_as_percent_of_their_mean_size": 1.6}, "rev-vdW-DF2 against r²SCAN+rVV10": {"on_each_member's_sign": {"agree": 2, "disagree": 0}, "on_each_pair's_order": {"agree": 1, "disagree": 0}, "mean_difference": -0.6, "mean_absolute_difference_as_percent_of_the_mean_size": 12.1, "mean_absolute_difference_in_changes_between_members_as_percent_of_their_mean_size": 3.9}, "ωB97M-V against r²SCAN+rVV10": {"on_each_member's_sign": {"agree": 2, "disagree": 0}, "on_each_pair's_order": {"agree": 1, "disagree": 0}, "mean_difference": 0.21, "mean_absolute_difference_as_percent_of_the_mean_size": 4.2, "mean_absolute_difference_in_changes_between_members_as_percent_of_their_mean_size": 15.6}, "RPBE against r²SCAN+rVV10": {"on_each_member's_sign": {"agree": 2, "disagree": 0}, "on_each_pair's_order": {"agree": 1, "disagree": 0}, "mean_difference": -2.6, "mean_absolute_difference_as_percent_of_the_mean_size": 52.2, "mean_absolute_difference_in_changes_between_members_as_percent_of_their_mean_size": 24.6}}}, {"quantity": "the energy of the whole removal from this site, in eV", "methods_and_checks": ["A model of a step in thermal atomic layer etching. Materials and reagents are varied systematically, so this pair needn't be a known or workable etch. Each value is the energy of its equation's right side less the left, so a large positive one is a very unfavourable step. What isn't in square brackets is a gas. Each gas is the one written molecule, though some would condense or form dimers, as those of Al and Ga do strongly. Plane-wave PAW DFT, with no zero-point terms. Learned potentials proposed the structures, r²SCAN+rVV10 converged them, and any other method is a single point on those. RPBE has no dispersion term, so can put a state that dispersion binds, as it does a large adsorbed molecule, far too high. This sort of step hasn't been checked against measurements on surfaces. With two or more ligands on the atom, one search alone can miss a far lower form. "], "members": [{"member": "In₂O₃", "note": "[surface] + 3 HCl + en → [vacancy, 3 H] + InCl₃(en). Its own record lists a doubt.", "r²SCAN+rVV10": -3.23, "HSE06-D3(BJ)": -3.25, "rev-vdW-DF2": -2.95, "RPBE": -2.72, "ωB97M-V": -3.19}, {"member": "Y₂O₃", "note": "[surface] + 3 HCl + en → [vacancy, 3 H] + YCl₃(en).", "r²SCAN+rVV10": -2.65, "HSE06-D3(BJ)": -2.58, "rev-vdW-DF2": -2.38, "RPBE": -2.48, "ωB97M-V": -2.53}], "agreement": {"margin": 0.03, "all methods but RPBE": {"on_each_member's_sign": {"agree": 2, "disagree": 0}, "on_each_pair's_order": {"agree": 1, "disagree": 0}}, "all methods": {"on_each_member's_sign": {"agree": 2, "disagree": 0}, "on_each_pair's_order": {"agree": 1, "disagree": 0}}, "HSE06-D3(BJ) against r²SCAN+rVV10": {"on_each_member's_sign": {"agree": 2, "disagree": 0}, "on_each_pair's_order": {"agree": 1, "disagree": 0}, "mean_difference": 0.025, "mean_absolute_difference_as_percent_of_the_mean_size": 1.5, "mean_absolute_difference_in_changes_between_members_as_percent_of_their_mean_size": 15.5}, "rev-vdW-DF2 against r²SCAN+rVV10": {"on_each_member's_sign": {"agree": 2, "disagree": 0}, "on_each_pair's_order": {"agree": 1, "disagree": 0}, "mean_difference": 0.275, "mean_absolute_difference_as_percent_of_the_mean_size": 9.4, "mean_absolute_difference_in_changes_between_members_as_percent_of_their_mean_size": 1.7}, "ωB97M-V against r²SCAN+rVV10": {"on_each_member's_sign": {"agree": 2, "disagree": 0}, "on_each_pair's_order": {"agree": 1, "disagree": 0}, "mean_difference": 0.08, "mean_absolute_difference_as_percent_of_the_mean_size": 2.7, "mean_absolute_difference_in_changes_between_members_as_percent_of_their_mean_size": 13.8}, "RPBE against r²SCAN+rVV10": {"on_each_member's_sign": {"agree": 2, "disagree": 0}, "on_each_pair's_order": {"agree": 1, "disagree": 0}, "mean_difference": 0.34, "mean_absolute_difference_as_percent_of_the_mean_size": 11.6, "mean_absolute_difference_in_changes_between_members_as_percent_of_their_mean_size": 58.6}}}, {"quantity": "the energy of the whole removal from the bulk crystal, in eV", "methods_and_checks": ["A model of a step in thermal atomic layer etching. Materials and reagents are varied systematically, so this pair needn't be a known or workable etch. Each value is the energy of its equation's right side less the left, so a large positive one is a very unfavourable step. What isn't in square brackets is a gas. Each gas is the one written molecule, though some would condense or form dimers, as those of Al and Ga do strongly. Plane-wave PAW DFT, with no zero-point terms. Learned potentials proposed the structures, r²SCAN+rVV10 converged them, and any other method is a single point on those. RPBE has no dispersion term, so can put a state that dispersion binds, as it does a large adsorbed molecule, far too high. This sort of step hasn't been checked against measurements on surfaces. With two or more ligands on the atom, one search alone can miss a far lower form. "], "members": [{"member": "In₂O₃", "note": "[In's share of the crystal] + 3 HCl + en → InCl₃(en) + 1.5 H₂O. Its own record lists a doubt.", "r²SCAN+rVV10": -2.0, "HSE06-D3(BJ)": -2.11, "rev-vdW-DF2": -2.03, "RPBE": -2.41, "ωB97M-V": -2.01}, {"member": "Y₂O₃", "note": "[Y's share of the crystal] + 3 HCl + en → YCl₃(en) + 1.5 H₂O.", "r²SCAN+rVV10": -1.24, "HSE06-D3(BJ)": -1.18, "rev-vdW-DF2": -1.13, "RPBE": -1.6, "ωB97M-V": -1.15}], "agreement": {"margin": 0.03, "all methods but RPBE": {"on_each_member's_sign": {"agree": 2, "disagree": 0}, "on_each_pair's_order": {"agree": 1, "disagree": 0}}, "all methods": {"on_each_member's_sign": {"agree": 2, "disagree": 0}, "on_each_pair's_order": {"agree": 1, "disagree": 0}}, "HSE06-D3(BJ) against r²SCAN+rVV10": {"on_each_member's_sign": {"agree": 2, "disagree": 0}, "on_each_pair's_order": {"agree": 1, "disagree": 0}, "mean_difference": -0.025, "mean_absolute_difference_as_percent_of_the_mean_size": 5.2, "mean_absolute_difference_in_changes_between_members_as_percent_of_their_mean_size": 22.4}, "rev-vdW-DF2 against r²SCAN+rVV10": {"on_each_member's_sign": {"agree": 2, "disagree": 0}, "on_each_pair's_order": {"agree": 1, "disagree": 0}, "mean_difference": 0.04, "mean_absolute_difference_as_percent_of_the_mean_size": 4.3, "mean_absolute_difference_in_changes_between_members_as_percent_of_their_mean_size": 18.4}, "ωB97M-V against r²SCAN+rVV10": {"on_each_member's_sign": {"agree": 2, "disagree": 0}, "on_each_pair's_order": {"agree": 1, "disagree": 0}, "mean_difference": 0.04, "mean_absolute_difference_as_percent_of_the_mean_size": 3.1, "mean_absolute_difference_in_changes_between_members_as_percent_of_their_mean_size": 13.2}, "RPBE against r²SCAN+rVV10": {"on_each_member's_sign": {"agree": 2, "disagree": 0}, "on_each_pair's_order": {"agree": 1, "disagree": 0}, "mean_difference": -0.385, "mean_absolute_difference_as_percent_of_the_mean_size": 23.8, "mean_absolute_difference_in_changes_between_members_as_percent_of_their_mean_size": 6.6}}}]}